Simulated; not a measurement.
{"formula": "RaBi6O4(PO4)4", "space_group": "P-1", "property": "orbital make-up of the electronic states", "method": {"name": "r²SCAN, with Löwdin's projections of the states", "program": "our DFT code", "known_error": "In our tests on 61 crystals, our DFT code and VASP agreed within 0.05 eV on a centre and 1 point on a share nine times in ten, but another choice of orbitals often changes a share by 10 to 60% of itself, and typically moves a centre by 0.1 eV, or by 0.3 for an early metal's d and 0.7 for a metal's p."}, "notes": ["Our DFT code projects the states on free atoms' orbitals, made orthogonal by Löwdin's method, and our own script averages over energy, so counts and shares are approximate.", "A shell's centre is the mean energy of the middle 80% of its filled states, over all its element's atoms, and its marks are the means around their 10% and 90% points. Its count includes its share of the bonds, so a formally empty shell has one too.", "What a shell has below the lowest energy that is counted, as in the 2s bands of N, O and F, is left out, so its count can be short.", "Energies are from the valence-band top, and states are counted down to −12 eV, or −17 for Bi 6s. A shell may have gaps between its marks, so its centre is a mean and needn't be a level. Weight in a distant band can pull a mark far out, and the centre too.", "The shares of the highest filled and the lowest empty state are means over any states that are degenerate with them. Those within 0.3 eV can differ, since a flatter band nearby can outweigh that state.", "The rest of the states lies in shells that aren't named, such as most elements' outer s, or in no orbital, as between the atoms. Most metals' empty p shells aren't projected on, so their neighbours' counts and shares take in part of that weight.", "The empty d shell of Ra is projected on for the shares, and not for the counts.", "The d shell of Ra is wide enough to take in part of the neighbours' states, so its weight in the filled states can be too high.", "These states are calculated without spin–orbit coupling, which would split Bi 6p.", "The remaining notes are on the crystal's structure and ground state.", "Nearly all the compounds of Ra from which the hull is built are copies of like elements' compounds, so a missing competing phase is likelier than usual.", "With spin–orbit coupling a gap in r²SCAN is usually too narrow, so it needn't be nearer the real one than the gap without."], "structure": {"cell": {"a": 7.136, "b": 7.709, "c": 9.208, "alpha": 107.93, "beta": 92.18, "gamma": 111.65}, "sites": [["Ra", "1a", 0, 0, 0], ["Bi", "2i", 0.206, 0.6916, 0.6682], ["Bi", "2i", 0.3241, 0.114, 0.5084], ["Bi", "2i", 0.4357, 0.7888, 0.0801], ["P", "2i", 0.0432, 0.2744, 0.7524], ["P", "2i", 0.3577, 0.4127, 0.266], ["O", "2i", 0.0387, 0.7734, 0.4193], ["O", "2i", 0.1349, 0.8152, 0.1669], ["O", "2i", 0.1446, 0.2953, 0.2926], ["O", "2i", 0.1529, 0.5023, 0.833], ["O", "2i", 0.1925, 0.1706, 0.7554], ["O", "2i", 0.3348, 0.9007, 0.8985], ["O", "2i", 0.3689, 0.3432, 0.092], ["O", "2i", 0.4022, 0.6368, 0.3229], ["O", "2i", 0.4387, 0.9654, 0.6313], ["O", "2i", 0.4834, 0.6249, 0.6424]], "relaxed_in": "r²SCAN", "starting_structure": "a guess, made by putting other elements into another crystal's structure, with its cell estimated from like compounds, by learned potentials and a fit to DFT's volumes"}, "values": {"filled_shells": {"Bi 6s": {"electrons_per_atom": 1.8, "centre_eV": -7.83, "lower_mark_eV": -10.0, "upper_mark_eV": -0.9}, "Bi 6p": {"electrons_per_atom": 1.3, "centre_eV": -3.56, "lower_mark_eV": -6.3, "upper_mark_eV": -1.0}, "P 3p": {"electrons_per_atom": 1.0, "centre_eV": -4.84, "lower_mark_eV": -6.2, "upper_mark_eV": -2.6}, "O 2p": {"electrons_per_atom": 5.0, "centre_eV": -2.53, "lower_mark_eV": -6.2, "upper_mark_eV": -0.5}}, "shares_within_0.3_eV_of_the_valence_band_top_percent": {"O 2p": 85, "Bi 6s": 9, "Bi 6p": 4, "the rest": 2}, "shares_within_0.3_eV_of_the_conduction_band_bottom_percent": {"Bi 6p": 70, "O 2p": 10, "Bi 6s": 1, "Ra 6d": 1, "P 3p": 1, "the rest": 16}, "shares_of_the_highest_filled_state_percent": {"O 2p": 84, "Bi 6s": 11, "Bi 6p": 4, "the rest": 1}, "shares_of_the_lowest_empty_state_percent": {"Bi 6p": 68, "O 2p": 10, "Ra 6d": 3, "Bi 6s": 2, "P 3p": 1, "the rest": 17}}, "ground_state": {"method": "r²SCAN", "program": "our DFT code", "energy_above_hull_meV_per_atom": 0, "magnetic_order": "none"}, "notes_on_the_results": {"notes": ["The remaining notes are on the crystal's structure and ground state.", "Without spin–orbit coupling, a wide gap in r²SCAN of an oxide of Bi is typically within about 10% of the measured edge of absorption."]}, "run_times": {"this_property": ["Our DFT code, r²SCAN single point with density of states, 2 runs (31 atoms, 48 k-points, 567-point k-mesh for the density of states): 3.0 to 5.2 min each on 16 vCPUs (Intel Xeon).", "Of these, the runs added for the analysis of the shells (methods run: r²SCAN) used 48 vCPU-minutes.", "Of these, the runs added for the analysis of the band edges (methods run: r²SCAN) used 83 vCPU-minutes.", "A calculation may also rest on runs that weren't added for it."]}}